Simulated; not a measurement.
{"series": "Selective deposition: Mo(NMe₂)₄ [tetrakis(dimethylamido)molybdenum] on a layer of AcOH [acetic acid] on each surface", "what_changes": "the surface", "about": "These values are gathered from the members' own records, and the series may have further members that aren't given here. A pair of members is compared in the methods that have both. The methods disagree on it if two put it in opposite orders, each by more than any stated margin, and it's otherwise too close to tell if one is within that margin. Signs are counted likewise. A percentage is null where the mean size is within the margin. Agreement between methods doesn't show that they're right.", "quantities": [{"quantity": "the whole precursor's adsorption energy on the full layer, in eV", "methods_and_checks": ["Plane-wave PAW DFT on slabs in the DFT code. Learned potentials proposed the structures, r²SCAN+rVV10 converged them, and any other method is a single point on those. Energies have no zero-point terms. Each member has the fastest of its searched reactions, by transition-state theory at 250 °C and 10 Pa, so the sort can change along the series. A product can fall back until its by-product leaves, or until a further step uses it up, which is assumed to take a second. An H atom that splits off an arriving molecule on a metal is assumed not to return. The layer is one packing in a small periodic cell, on an ideal slab, and a missing molecule repeats in every cell. A real layer has a range of gaps, and boundaries and dirt, and can spread aside to make room. A co-reactant can also change it, as by hydrolysing a silane's remaining ligands. So these numbers don't say whether a real film grows. No barrier in a layer has been checked against a measurement. Forty cases on layers were searched again, from another seed and with twice the effort. In r²SCAN+rVV10, 76 bound states moved by 0.06 eV on average (5% of the binding), and three were lower by 0.2 to 0.9 eV. 126 reactions' tops moved by 0.15 eV (13% of their mean distance from the gas's level): 12 were lower by 0.2 to 1.3 eV, and 14 higher by 0.2 to 1.0. So the fastest rate at 250 °C moved over a hundredfold on 17 of 75 faces. Both searches share their potentials and their rules for sites, and can miss the same path. These are calculated steps on ideal slabs, and no forecast of whether or where a film grows, even where the methods agree. A rule that we built on such steps called 22 of 50 published cases of selective deposition rightly (44%), where always saying “no selectivity” gets 25."], "members": [{"member": "amorphous Al₂O₃ with 7.2 OH per nm²", "r²SCAN+rVV10": -0.61, "rev-vdW-DF2": -0.53, "optB88-vdW": -0.83, "HSE06-D3(BJ)": -0.64}, {"member": "bare Mo(110)", "note": "It's held by a transfer of charge, with no bond, and so this depends on its coverage.", "r²SCAN+rVV10": -1.21, "rev-vdW-DF2": -1.07, "optB88-vdW": -1.38}, {"member": "bare TiN(100)", "r²SCAN+rVV10": -0.53, "rev-vdW-DF2": -0.43, "optB88-vdW": -0.73}, {"member": "bare W(110)", "r²SCAN+rVV10": -0.55, "rev-vdW-DF2": -0.47, "optB88-vdW": -0.72}]}, {"quantity": "the energy of the fastest reaction's top on the full layer, from the reactants, in eV", "methods_and_checks": ["Plane-wave PAW DFT on slabs in the DFT code. Learned potentials proposed the structures, r²SCAN+rVV10 converged them, and any other method is a single point on those. Energies have no zero-point terms. Each member has the fastest of its searched reactions, by transition-state theory at 250 °C and 10 Pa, so the sort can change along the series. A product can fall back until its by-product leaves, or until a further step uses it up, which is assumed to take a second. An H atom that splits off an arriving molecule on a metal is assumed not to return. The layer is one packing in a small periodic cell, on an ideal slab, and a missing molecule repeats in every cell. A real layer has a range of gaps, and boundaries and dirt, and can spread aside to make room. A co-reactant can also change it, as by hydrolysing a silane's remaining ligands. So these numbers don't say whether a real film grows. No barrier in a layer has been checked against a measurement. Forty cases on layers were searched again, from another seed and with twice the effort. In r²SCAN+rVV10, 76 bound states moved by 0.06 eV on average (5% of the binding), and three were lower by 0.2 to 0.9 eV. 126 reactions' tops moved by 0.15 eV (13% of their mean distance from the gas's level): 12 were lower by 0.2 to 1.3 eV, and 14 higher by 0.2 to 1.0. So the fastest rate at 250 °C moved over a hundredfold on 17 of 75 faces. Both searches share their potentials and their rules for sites, and can miss the same path. These are calculated steps on ideal slabs, and no forecast of whether or where a film grows, even where the methods agree. A rule that we built on such steps called 22 of 50 published cases of selective deposition rightly (44%), where always saying “no selectivity” gets 25."], "members": [{"member": "amorphous Al₂O₃ with 7.2 OH per nm²", "note": "O–H* + Mo(NMe₂)₄ → O–Mo(NMe₂)₃* + HNMe₂. The single point of the reaction's top lies 0.06 eV below the run that made its structure, so the two are probably in different electronic states. Somewhere on its path inhibitors have moved across the face, with no barrier calculated for that. Somewhere on its path other bonds changed too, or an inhibitor was pushed up.", "r²SCAN+rVV10": 2.04, "rev-vdW-DF2": 2.27, "optB88-vdW": 1.83, "HSE06-D3(BJ)": 2.36}, {"member": "bare Mo(110)", "note": "Mo(NMe₂)₄ → C₈H₂₃MoN₄* + H*, by C–H scission. Its product has a MoC₈H₂₃N₄ with no bond to the face or the layer. Whether that would stay wasn't calculated.", "r²SCAN+rVV10": 0.07, "rev-vdW-DF2": 0.21, "optB88-vdW": -0.11}, {"member": "bare TiN(100)", "note": "Mo(NMe₂)₄ → C₈H₂₃MoN₄* + H*, by C–H scission, on the face's metal atoms. Its top is a constrained structure, and no saddle.", "r²SCAN+rVV10": 2.83, "rev-vdW-DF2": 3.01, "optB88-vdW": 2.64}, {"member": "bare W(110)", "note": "Mo(NMe₂)₄ → C₈H₂₃MoN₄* + H*, by C–H scission. Its top is a constrained structure, and no saddle. Somewhere on its path inhibitors have moved across the face, with no barrier calculated for that.", "r²SCAN+rVV10": 4.11, "rev-vdW-DF2": 4.47, "optB88-vdW": 4.27}]}, {"quantity": "the whole precursor's adsorption energy on the layer with one molecule missing, in eV", "methods_and_checks": ["Plane-wave PAW DFT on slabs in the DFT code. Learned potentials proposed the structures, r²SCAN+rVV10 converged them, and any other method is a single point on those. Energies have no zero-point terms. Each member has the fastest of its searched reactions, by transition-state theory at 250 °C and 10 Pa, so the sort can change along the series. A product can fall back until its by-product leaves, or until a further step uses it up, which is assumed to take a second. An H atom that splits off an arriving molecule on a metal is assumed not to return. The layer is one packing in a small periodic cell, on an ideal slab, and a missing molecule repeats in every cell. A real layer has a range of gaps, and boundaries and dirt, and can spread aside to make room. A co-reactant can also change it, as by hydrolysing a silane's remaining ligands. So these numbers don't say whether a real film grows. No barrier in a layer has been checked against a measurement. Forty cases on layers were searched again, from another seed and with twice the effort. In r²SCAN+rVV10, 76 bound states moved by 0.06 eV on average (5% of the binding), and three were lower by 0.2 to 0.9 eV. 126 reactions' tops moved by 0.15 eV (13% of their mean distance from the gas's level): 12 were lower by 0.2 to 1.3 eV, and 14 higher by 0.2 to 1.0. So the fastest rate at 250 °C moved over a hundredfold on 17 of 75 faces. Both searches share their potentials and their rules for sites, and can miss the same path. These are calculated steps on ideal slabs, and no forecast of whether or where a film grows, even where the methods agree. A rule that we built on such steps called 22 of 50 published cases of selective deposition rightly (44%), where always saying “no selectivity” gets 25."], "members": [{"member": "amorphous Al₂O₃ with 7.2 OH per nm²", "r²SCAN+rVV10": -0.66, "rev-vdW-DF2": -0.54, "optB88-vdW": -0.95, "HSE06-D3(BJ)": -0.74}, {"member": "bare Mo(110)", "note": "It's held by a transfer of charge, with no bond, and so this depends on its coverage.", "r²SCAN+rVV10": -1.62, "rev-vdW-DF2": -1.44, "optB88-vdW": -1.76}, {"member": "bare TiN(100)", "r²SCAN+rVV10": -1.06, "rev-vdW-DF2": -0.91, "optB88-vdW": -1.32}, {"member": "bare W(110)", "r²SCAN+rVV10": -0.47, "rev-vdW-DF2": -0.38, "optB88-vdW": -0.6}]}, {"quantity": "the energy of the fastest reaction's top on the layer with one molecule missing, from the reactants, in eV", "methods_and_checks": ["Plane-wave PAW DFT on slabs in the DFT code. Learned potentials proposed the structures, r²SCAN+rVV10 converged them, and any other method is a single point on those. Energies have no zero-point terms. Each member has the fastest of its searched reactions, by transition-state theory at 250 °C and 10 Pa, so the sort can change along the series. A product can fall back until its by-product leaves, or until a further step uses it up, which is assumed to take a second. An H atom that splits off an arriving molecule on a metal is assumed not to return. The layer is one packing in a small periodic cell, on an ideal slab, and a missing molecule repeats in every cell. A real layer has a range of gaps, and boundaries and dirt, and can spread aside to make room. A co-reactant can also change it, as by hydrolysing a silane's remaining ligands. So these numbers don't say whether a real film grows. No barrier in a layer has been checked against a measurement. Forty cases on layers were searched again, from another seed and with twice the effort. In r²SCAN+rVV10, 76 bound states moved by 0.06 eV on average (5% of the binding), and three were lower by 0.2 to 0.9 eV. 126 reactions' tops moved by 0.15 eV (13% of their mean distance from the gas's level): 12 were lower by 0.2 to 1.3 eV, and 14 higher by 0.2 to 1.0. So the fastest rate at 250 °C moved over a hundredfold on 17 of 75 faces. Both searches share their potentials and their rules for sites, and can miss the same path. These are calculated steps on ideal slabs, and no forecast of whether or where a film grows, even where the methods agree. A rule that we built on such steps called 22 of 50 published cases of selective deposition rightly (44%), where always saying “no selectivity” gets 25."], "members": [{"member": "bare Mo(110)", "note": "Mo(NMe₂)₄ → Mo(NMe₂)₃* + NMe₂*.", "r²SCAN+rVV10": -1.44, "rev-vdW-DF2": -0.98, "optB88-vdW": -1.35}, {"member": "bare TiN(100)", "note": "The clean face's reaction Mo(NMe₂)₄ → Mo(NMe₂)₃* + NMe₂* wasn't searched here. The products of scission of one of its C–H bonds on the face's metal atoms didn't keep their bonds as DFT relaxed them. The products of an attack at the O that anchors the inhibitor, with a ligand going to the face's Ti didn't keep their bonds as DFT relaxed them."}, {"member": "bare W(110)", "note": "Mo(NMe₂)₄ → C₈H₂₃MoN₄* + H*, by C–H scission. Its product has a MoC₈H₂₃N₄ with no bond to the face or the layer. Whether that would stay wasn't calculated. Somewhere on its path inhibitors have moved across the face, with no barrier calculated for that.", "r²SCAN+rVV10": 1.74, "rev-vdW-DF2": 1.97, "optB88-vdW": 1.64}]}]}